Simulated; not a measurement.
{"material": "Im-3m Na(100) on P6₃mc InN(11-20)", "family": "metals on semiconductors and insulators", "design": {"substrate": "InN", "film": "Na", "fit": 1}, "method": "One abrupt interface between two stoichiometric slabs in vacuum, at 0 K, with the film strained to the substrate. Indices are on the axes of each space group's standard setting. Each crystal was relaxed beforehand in r²SCAN+rVV10 in VASP. The learned potential PET-MAD ranked its faces and endings, and with D3 chose the arrangement, and but for magnetic metals and some other magnets set the film's thinning and inner displacements and each slab's far face, which DFT holds as they are. r²SCAN+rVV10 in our DFT code (PAW, 480 eV, dipole correction) relaxed up to 6 Å on each side of the interface, and the same atoms of each slab alone, for up to three pairs of endings. The values are those of the pair with the highest work of separation less the cost of its two cuts, which is the potential's less what the bare slabs gain in DFT. Band edges are those of the unstrained bulk crystals in HSE06, plus any spin–orbit shift from r²SCAN in VASP, lined up by the atoms' potentials in each slab's middle, and followed to the interface along any field there.", "check_against_measurements": {"summary": "The barriers were compared with published measurements on 249 pairs, whatever face was measured and with a pair's two barriers related by its measured gap, and were 0.45 eV off for electrons and 0.53 for holes (root mean square), with the largest misses on wide gaps. Their differences between two substrates under one metal beat predicting none, though for electrons only narrowly without the gaps of over 5 eV, but those between two metals on one substrate didn't: they were 0.44 eV off against 0.38, though 70% of those measured at 0.2 eV or more had the right sign. The works were compared with those of 62 pairs, mostly from liquid drops on ceramics or glass and then raised by 28% (the median by which the solid metals' calculated surface energies exceed their liquids' measured surface tensions), and were 0.76 J/m² too high on average, most of all on nitrides, SiC and diamond, and their differences were worse than predicting none (1.04 against 0.54 J/m²). The dipole is unchecked. Where two metals' barriers were calculated to differ by 0.65 eV or more, the measured difference was typically a third of that, so a ranking of metals is the calculation's, and may not hold in real contacts. The 25 electron barriers that were calculated at 0.6 eV or less, with 1.5 eV or more for holes, were 0.5 eV too low on average. About a fifth of the library was added after this comparison: most of its magnets, ordered alloys and semimetals, every crystal of over 24 atoms, and those with Pr, Nd or a noble gas. Eleven electron barriers with those metals, seven of them Cr's, were then 0.77 eV off, or 0.43 without Cr on BN, which was 2.2 eV too low. Three more were stopped unfinished.", "properties": {"electron barrier": {"bar": "missed, with an error in a change of substrate of 0.63 eV, against a bar of 0.40 and 1.31 for predicting no change", "least_change_taken_as_resolved": "0.65 eV"}, "hole barrier": {"bar": "missed, with an error in a change of substrate of 0.80 eV, against a bar of 0.40 and 1.71 for predicting no change", "least_change_taken_as_resolved": "0.8 eV"}}, "failed": {"a barrier's change between two metals on one substrate": "an error of 0.44 eV, against a bar of 0.40 and 0.38 for predicting no change", "work of separation": "an error in a change of 1.04 J/m², against a bar of 0.45 and 0.54 for predicting no change"}}, "known_limit": "Against measurements of liquid metals on crystals with a gap, this method's works of separation did worse than predicting no change. They are those of ideal, clean faces, and can be many times the measured ones, above all on diamond, SiC and nitrides.", "warnings": ["Nothing tests how far the two crystals would react in time, or whether this interface could be grown. Other faces, endings or oxygen contents can give very different values."], "caution": "Some of these results are doubtful; see the notes after them.", "substrate": {"formula": "InN", "space_group": "P6_3mc", "lattice_lengths_A": [3.54, 3.54, 5.723], "face": "(11-20)", "cells_in_the_ending": 1, "outer_planes_before_relaxing": "In₂N₂, In₂N₂ at 1.8 Å", "on_the_relaxed_bare_face": "each element's outermost atom lies at a depth of 0.0 Å for N and 0.2 Å for In", "hse06_gap_eV": 0.68, "r2scan_rvv10_gap_without_spin_orbit_coupling_eV": 0.04, "spin_orbit_coupling_included": true, "bare_ionisation_energy_eV": 5.95, "bare_electron_affinity_eV": 5.27}, "film": {"formula": "Na", "space_group": "Im-3m", "lattice_lengths_A": [4.183, 4.183, 4.183], "face": "(100)", "cells_in_the_ending": 1, "outer_planes_before_relaxing": "Na, Na at 2.1 Å", "note": "The lattice lengths are the unstrained crystal's, and the bare levels the strained film's.", "bare_work_function_eV": 2.69}, "fit": "2 cells of Na(100) on 1 of InN(11-20), with [011] along [0001], in 35.1 Å² and 64 atoms; the film is strained by +3.6% and −3.3% in the plane and +0.5% along its normal", "values": {"electron_barrier_eV": -0.5, "hole_barrier_eV": 1.18, "work_of_separation_J_per_m2": 1.18, "shortest_distance_across_A": 2.25, "interface_dipole_eV": -2.08}, "standard_errors": {"electron_barrier_eV": 0.5, "hole_barrier_eV": 0.5, "interface_dipole_eV": 0.5}, "definitions": {"electron_barrier_eV": "The substrate's conduction edge less the Fermi level.", "hole_barrier_eV": "The Fermi level less the substrate's valence edge.", "work_of_separation_J_per_m2": "The energy to part the interface into two relaxed slabs, with the film still strained.", "shortest_distance_across_A": "The shortest distance between an atom of the substrate and one of the film.", "interface_dipole_eV": "How far joining raises the film's levels against the substrate's, from where a common vacuum level puts them.", "standard_errors": "Rough allowances for tied endings, a field in a slab, charge in r²SCAN's bands or a semimetal's gap on the k-mesh. They aren't statistical, and leave out the method's own error."}, "search": ["the learned potential PET-MAD, with D3's dispersion, relaxed 32 placings, and has a work of separation of 1.22 J/m² for this one", "InN ends, before relaxing and in one cell of its face, in In₂N₂, In₂N₂ at 1.8 Å"], "other_endings": [], "bonding": "shortest distance across 2.25 Å (Na–N, the film's atom first); contacts within 1.17 times their covalent radii and 0.7 Å of both atoms' shortest: Na–N 5.7 per nm² at 2.25 Å", "structure": {"cell_A": [[5.723, 0.0, 0.0], [0.0, 6.132, 0.0], [0.0, 0.0, 48.0]], "symbols": "In In N N In In N N In In N N In In N N In In N N In In N N In In N N In In N N In In N N In In N N In In N N In In N N In In N N Na Na Na Na Na Na Na Na Na Na Na Na", "substrate_atoms": 52, "positions_from_the_learned_potential_A": [[5.6, 3.88, 7.54], [2.74, 2.25, 7.54], [3.57, 4.13, 7.29], [0.71, 2.0, 7.29], [0.01, 0.99, 9.04], [2.87, 5.14, 9.04], [3.57, 1.03, 9.09], [0.71, 5.1, 9.09], [0.0, 4.08, 10.88], [2.87, 2.05, 10.88], [3.56, 4.1, 10.84], [0.7, 2.03, 10.84], [0.01, 1.02, 12.62], [2.87, 5.11, 12.62], [3.57, 1.02, 12.62], [0.7, 5.11, 12.62], [0.01, 4.09, 14.39], [2.87, 2.04, 14.39], [3.57, 4.09, 14.39], [0.7, 2.04, 14.39], [0.01, 1.02, 16.16], [2.87, 5.11, 16.16], [3.57, 1.02, 16.16], [0.7, 5.11, 16.16], [0.01, 4.09, 17.93], [2.87, 2.04, 17.93], [3.57, 4.09, 17.93], [0.7, 2.04, 17.93], [0.01, 1.02, 19.7], [2.87, 5.11, 19.7], [3.57, 1.02, 19.7], [0.7, 5.11, 19.7], [0.01, 4.09, 21.47], [2.87, 2.04, 21.47], [3.57, 4.09, 21.47], [0.7, 2.04, 21.47], [0.01, 1.02, 23.24], [2.87, 5.11, 23.24], [3.57, 1.02, 23.24], [0.7, 5.11, 23.24], [0.01, 4.09, 25.01], [2.87, 2.05, 25.0], [3.57, 4.09, 25.0], [0.71, 2.05, 25.0], [0.02, 1.04, 26.78], [2.88, 5.1, 26.78], [3.57, 1.01, 26.78], [0.71, 5.13, 26.79], [5.69, 4.06, 28.52], [2.82, 2.1, 28.47], [3.59, 4.06, 28.51], [0.72, 2.08, 28.51], [2.65, 1.5, 40.71], [2.65, 4.57, 38.55], [2.65, 1.5, 36.48], [2.65, 4.67, 34.4], [2.66, 1.75, 32.26], [2.66, 5.05, 30.29], [5.51, 4.57, 40.71], [5.51, 1.5, 38.55], [5.51, 4.57, 36.48], [5.5, 1.41, 34.39], [5.52, 4.33, 32.24], [5.52, 1.04, 30.25]], "relaxed_positions_A": [[5.6, 3.88, 7.54], [2.74, 2.25, 7.54], [3.57, 4.13, 7.29], [0.71, 2.0, 7.29], [0.01, 0.99, 9.04], [2.87, 5.14, 9.04], [3.57, 1.03, 9.09], [0.71, 5.1, 9.09], [0.0, 4.08, 10.88], [2.87, 2.05, 10.88], [3.56, 4.1, 10.84], [0.7, 2.03, 10.84], [0.01, 1.02, 12.62], [2.87, 5.11, 12.62], [3.57, 1.02, 12.62], [0.7, 5.11, 12.62], [0.01, 4.09, 14.39], [2.87, 2.04, 14.39], [3.57, 4.09, 14.39], [0.7, 2.04, 14.39], [0.01, 1.02, 16.16], [2.87, 5.11, 16.16], [3.57, 1.02, 16.16], [0.7, 5.11, 16.16], [0.01, 4.09, 17.93], [2.87, 2.04, 17.93], [3.57, 4.09, 17.93], [0.7, 2.04, 17.93], [0.01, 1.02, 19.7], [2.87, 5.11, 19.7], [3.57, 1.02, 19.7], [0.7, 5.11, 19.7], [0.01, 4.09, 21.47], [2.87, 2.04, 21.47], [3.57, 4.09, 21.47], [0.7, 2.04, 21.47], [0.01, 1.02, 23.24], [2.87, 5.11, 23.24], [3.57, 1.02, 23.24], [0.7, 5.11, 23.24], [0.01, 4.09, 25.02], [2.87, 2.05, 25.0], [3.57, 4.08, 25.0], [0.71, 2.05, 25.0], [0.02, 1.03, 26.78], [2.88, 5.1, 26.78], [3.58, 1.01, 26.78], [0.71, 5.13, 26.79], [5.7, 4.07, 28.54], [2.82, 2.11, 28.46], [3.6, 4.07, 28.51], [0.72, 2.08, 28.51], [2.63, 1.5, 40.79], [2.63, 4.57, 38.64], [2.62, 1.5, 36.57], [2.63, 4.68, 34.39], [2.65, 1.76, 32.26], [2.66, 5.04, 30.31], [5.49, 4.57, 40.79], [5.49, 1.5, 38.64], [5.49, 4.57, 36.57], [5.49, 1.39, 34.38], [5.52, 4.33, 32.23], [5.53, 1.04, 30.28]], "largest_force_eV_per_A": 0.041}, "notes_on_the_results": {"warnings": ["r²SCAN all but closes InN's gap, so its edges are less sure.", "The Fermi level has reached r²SCAN's own conduction band, whose carriers hold it back, so the barriers are less sure. The edges are read just behind the relaxed atoms.", "A negative barrier's size isn't reliable, since the edges were corrected after the charge had settled, and the k-mesh misses the band's extremum. It means that there is little or no barrier, and that the other is about the gap."]}, "run_times": ["structure search with the learned potential PET-MAD and D3 (64 atoms): 156 s on 16 vCPUs (AMD EPYC).", "r²SCAN+rVV10 potentials and edges of a bulk crystal in our DFT code (4 atoms): 4 s on 16 vCPUs (AMD EPYC).", "HSE06 band edges of a bulk crystal in our DFT code (4 atoms): 6 s on 16 vCPUs (AMD EPYC).", "r²SCAN+rVV10 relaxation of a slab in our DFT code, 3 runs (12 to 64 atoms): 21 to 81 s each on 16 vCPUs (AMD EPYC, Intel Xeon).", "r²SCAN+rVV10 single point of a slab in our DFT code, 3 runs (12 to 64 atoms): 6 to 152 s each on 16 vCPUs (AMD EPYC)."]}